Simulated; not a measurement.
{"property": "nucleation of a metal on a surface: a small cluster, flat against heaped", "metal": "Rh", "atoms": 2, "substrate": "Ti(0001)", "series": ["Rh clusters on Ti(0001), by the number of atoms", "Clusters of 2 atoms on Ti(0001), by the metal", "Clusters of 2 Rh atoms, by the substrate"], "slab": "The slab was cut from the bulk crystal, and its lowest 32 atoms are held. Its cell has 64 atoms.", "method": "Plane-wave PAW DFT, with a dipole correction, a 3×3 k-mesh and 0.15 eV of Gaussian smearing, from which the energies are extrapolated to none. PBEsol (cutoff 420 eV) chose the structures. r²SCAN+rVV10 (450 eV) and RPBE (420 eV) relaxed those again wherever they give a value, with no wider search. Each of these has its own lattice constant, with r²SCAN+rVV10's c/a. In the DFT code each final energy had a search for lower electronic states with collinear spins, which doesn't try every magnetic order. There is no spin–orbit, zero-point or thermal term, and no vibrations were calculated. The free atom is in each method's lowest state, which needn't be the real atom's.", "search": "The learned potentials PET-MAD-S v1.6.0 and PET-OMat-S v1.0.0 (with D3) relaxed 200 random, grown and altered starts, and any that split or came within 4.3 Å of its periodic image was dropped. PBEsol at 420 eV on a 2×2 k-mesh shifted off Γ began to relax 5 of their low structures, and went on with 5, of which 2 had the full settings. A potential also chose some of the relaxations' steps, but every structure here ends on DFT's own forces (at most 0.06 eV/Å, or 0.08 in the other relaxed methods).", "definitions": "A cluster is heaped if an atom sits on top of others, or stands over 1.2 Å above one and clearly further from the slab, so an upright one counts. Any other is called flat, and can be tilted, puckered or even three-dimensional. Either may be a saddle. One under which a bond of the slab has parted counts apart, as reacted. Reactions, alloying and defects weren't searched for. But for their difference, the energies are of the lower of flat and heaped, and a positive binding is a gain.", "known_errors": "This method missed our own marks against measurements. In r²SCAN+rVV10, dimers' binding on metals had a median error of 47% (0.09 eV; always guessing the measured median gives 34%), too strong in 6 of 14, with the right sign in 10 of 11 changes over 0.1 eV. Lone atoms' binding, nearly all on metals, had a median error of 26% (0.53 eV; always guessing the measured median gives 15%), too strong in 21 of 26, with the right sign in 48 of 62 changes over 0.1 eV. Whether the flat cluster of six is the lower gave the observed wetting in 50 of 59 pairs, and wrongly said 'wets' in 9 and 'does not wet' in 0, while guessing that metals alone are wetted gets 50. No nitride, silica or passivated face was among these. A search of twice the effort from another seed, on 25 random pairs of this sort, ended over 0.1 eV lower for 8 of 129 structures and as much higher for 1 (by at most 1.2 eV, or 11% of that one's binding against free atoms). It found 6 forms that the first hadn't, and missed 3. With a denser mesh (and a metal one layer thicker) or a wider sheet, the binding per atom of 12 clusters of four against free atoms moved by at most 0.09 eV (2%). Heaped less flat moved by at most 0.11 eV (10% of its mean size), but for one case whose new search missed the lowest heap, by 2.0 eV.", "doubts": ["Some of these results are doubtful; see the notes after them."], "energies_eV": {"binding per atom, against lone adatoms": {"PBEsol": -0.06, "r²SCAN+rVV10": 0.17, "RPBE": -0.02}, "binding of the last atom, against a lone adatom": {"PBEsol": -0.11, "r²SCAN+rVV10": 0.35, "RPBE": -0.04}, "energy per atom over the bulk metal": {"PBEsol": -0.93, "r²SCAN+rVV10": -0.7, "RPBE": -1.15}, "binding per atom, against free atoms": {"PBEsol": 7.6, "r²SCAN+rVV10": 6.48, "RPBE": 6.14}}, "agreement_on_the_sign": {"binding per atom, against lone adatoms": "the methods disagree"}, "forms_not_found": {"heaped": "Of the heaped structures that PBEsol followed, 2 became flat."}, "structures_in_PBEsol": {"surface_cell_ang": [[11.6, 0.0], [5.8, 10.05]], "flat": {"shape": "a line", "raised_atoms": 0, "distances_between_neighbours_ang": [3.06], "each_atom's_nearest_in_the_slab_ang": ["Ti 2.34, Ti 2.36, Ti 2.42", "Ti 2.32, Ti 2.37, Ti 2.43"], "heights_over_the_clean_slab's_highest_atom_but_H_ang": [1.66, 1.65], "largest_move_of_a_slab_atom_but_H_ang": 0.14, "atoms'_Hirshfeld_moments_muB": [0.0, 0.0], "moment_of_the_cell_muB": 12.5, "work_function_eV": 4.41, "binding_within_the_cluster_lifted_off_and_frozen_eV": 1.8, "binding_of_that_frozen_cluster_to_the_slab_eV": 13.41, "distance_to_its_periodic_image_ang": 8.6, "atoms_from_its_middle_ang": ["Rh -1.53 0.05 0.01", "Rh 1.53 -0.05 -0.01"], "nearest_slab_atoms_ang": ["Ti 1.45 -1.58 -1.74", "Ti -1.42 -1.56 -1.68", "Ti -2.87 0.96 -1.70", "Ti 2.89 0.96 -1.66", "Ti 0.02 0.91 -1.64"]}}, "lone_adatom": {"binding_against_the_free_atom_eV": {"PBEsol": 7.66, "r²SCAN+rVV10": 6.31, "RPBE": 6.16}, "in_PBEsol": {"each_atom's_nearest_in_the_slab_ang": ["Ti 2.37, Ti 2.37, Ti 2.37"], "heights_over_the_clean_slab's_highest_atom_but_H_ang": [1.61], "largest_move_of_a_slab_atom_but_H_ang": 0.13, "atoms'_Hirshfeld_moments_muB": [0.0], "moment_of_the_cell_muB": 13.8, "work_function_eV": 4.41}}, "free_atom's_unpaired_electrons": {"PBEsol": 3.0, "r²SCAN+rVV10": 3.0, "RPBE": 3.0}, "bulk_metal_cohesive_energy_eV": {"PBEsol": 6.68, "r²SCAN+rVV10": 5.79, "RPBE": 4.99}, "clean_slab_in_PBEsol": {"work_function_eV": 4.47}, "notes_on_the_results": {"doubts": ["Under the lone adatom, the slab's own moment changed by -3 μB in PBEsol.", "Under the flat cluster, the slab's own moment changed by -5 μB in PBEsol.", "The program questioned the state or energy of the lone adatom in PBEsol (unconfirmed_state), the flat cluster in PBEsol (unconfirmed_state) and the clean slab in PBEsol (unconfirmed_state).", "The clean slab is magnetic in PBEsol, r²SCAN+rVV10 and RPBE, which may be an artefact, and the energies there include whatever of that magnetism the metal quenches."]}, "run_times": ["search for a cluster's structures on the learned potential PET-MAD-S v1.6.0, 2 runs (65 to 66 atoms): 170 to 376 s each on 8 vCPUs (AMD EPYC).", "search for a cluster's structures on the learned potential PET-OMat-S v1.0.0, 2 runs (65 to 66 atoms): 121 to 493 s each on 8 vCPUs (AMD EPYC).", "PBEsol points of a first look at a cluster (first steps chosen on PET-MAD-S v1.6.0, corrected to them), in the DFT code, 6 runs (65 to 66 atoms): 265 to 752 s each on 8 vCPUs (AMD EPYC, Intel Xeon).", "PBEsol points of a first look at a cluster (first steps chosen on PET-OMat-S v1.0.0, corrected to them), in the DFT code, 4 runs (65 to 66 atoms): 326 to 904 s each on 8 vCPUs (AMD EPYC, Intel Xeon).", "PBEsol points that relax a cluster (first steps chosen on PET-MAD-S v1.6.0, corrected to them), in the DFT code, 2 runs (66 atoms): 195 to 263 s each on 8 vCPUs (AMD EPYC).", "PBEsol points that relax a cluster (first steps chosen on PET-OMat-S v1.0.0, corrected to them), in the DFT code, 3 runs (66 atoms): 167 to 1,185 s each on 8 vCPUs (AMD EPYC, Intel Xeon).", "PBEsol points that relax a cluster, with the search for lower states (first steps chosen on PET-MAD-S v1.6.0, corrected to them), in the DFT code, 4 runs (65 to 66 atoms): 1,297 to 2,667 s each on 16 vCPUs (AMD EPYC, Intel Xeon).", "r²SCAN+rVV10 points that relax a cluster, with the search for lower states (first steps chosen on PET-MAD-S v1.6.0, corrected to them), in the DFT code, 2 runs (65 to 66 atoms): 840 to 1,256 s each on 16 vCPUs (AMD EPYC, Intel Xeon).", "RPBE points that relax a cluster, with the search for lower states (first steps chosen on PET-MAD-S v1.6.0, corrected to them), in the DFT code, 2 runs (65 to 66 atoms): 535 to 1,287 s each on 16 vCPUs (Intel Xeon).", "PBEsol single points of a cluster lifted off its slab, with the search for lower states, in the DFT code (2 atoms): 36 s on 8 vCPUs (Intel Xeon).", "r²SCAN+rVV10 relaxation of a bulk metal in the DFT code, 2 runs (1 to 2 atoms): 9 to 12 s each on 8 vCPUs (AMD EPYC).", "r²SCAN+rVV10 relaxation of a clean slab (64 atoms): 1,666 s on 16 vCPUs (AMD EPYC).", "PBEsol relaxation of a bulk metal in the DFT code, 2 runs (1 to 2 atoms): 8 to 9 s each on 8 vCPUs (AMD EPYC).", "PBEsol relaxation of a clean slab, 2 runs (64 atoms): 190 to 1,103 s each on 16 vCPUs (AMD EPYC).", "test of whether clusters break a slab's bonds, on the learned potential PET-MAD-S v1.6.0 (68 atoms): 80 s on 4 vCPUs (Intel Xeon).", "test of whether clusters break a slab's bonds, on the learned potential PET-OMat-S v1.0.0 (68 atoms): 130 s on 4 vCPUs (AMD EPYC).", "RPBE relaxation of a bulk metal in the DFT code, 2 runs (1 to 2 atoms): 8 to 9 s each on 8 vCPUs (AMD EPYC).", "RPBE relaxation of a clean slab, 2 runs (64 atoms): 91 to 288 s each on 16 vCPUs (AMD EPYC).", "PBEsol single point of a clean slab, with the search for lower states, in the DFT code (64 atoms): 1,028 s on 16 vCPUs (AMD EPYC).", "PBEsol states of a free atom in the DFT code (1 atoms): 15 s on 8 vCPUs (AMD EPYC).", "r²SCAN+rVV10 single point of a clean slab, with the search for lower states, in the DFT code (64 atoms): 422 s on 16 vCPUs (AMD EPYC).", "r²SCAN+rVV10 states of a free atom in the DFT code (1 atoms): 35 s on 8 vCPUs (AMD EPYC).", "RPBE single point of a clean slab, with the search for lower states, in the DFT code (64 atoms): 314 s on 16 vCPUs (AMD EPYC).", "RPBE states of a free atom in the DFT code (1 atoms): 13 s on 8 vCPUs (AMD EPYC)."]}